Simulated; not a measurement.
{"formula": "SrPd4Si12", "space_group": "Im-3", "property": "plasma frequency and Fermi velocity", "method": {"name": "r²SCAN", "program": "The DFT code and BoltzTraP2 26.3.1", "known_error": "In our tests on 28 metals, its plasma frequencies missed the measured ones by 13% in the median and were mostly too high, most of all in the magnets Fe and FeSn, at 1.7 and 2.6 times the measured."}, "notes": ["BoltzTraP2 interpolated the bands from 741 irreducible k-points. The sums over the Fermi surface are at 300 K, without spin–orbit coupling. The plasma frequency is Drude's, unscreened. All electrons are taken to have one mean free path λ, which isn't calculated. Correlations that make electrons heavier are left out."], "values": {"plasma_frequency_eV": 3.88, "rms_fermi_velocity_1e5_m_per_s": 4.58, "resistivity_times_mean_free_path_1e-16_ohm_m2": 16.0}, "structure": {"cell": {"a": 8.395}, "sites": [["Sr", "2a", 0, 0, 0], ["Pd", "8c", 0.25, 0.25, 0.25], ["Si", "24g", 0, 0.1487, 0.3595]], "relaxed_in": "r²SCAN", "starting_structure": "a guess, made by putting other elements into a known structure and scaling its cell"}, "ground_state": {"method": "r²SCAN", "program": "dft", "energy_above_hull_meV_per_atom": 193, "magnetic_order": "none"}, "notes_on_the_results": {"notes": ["On their own k-mesh, these sums have 0.48 states per eV and atom at the Fermi level."]}, "run_times": {"this_property": ["r²SCAN single point with band energies, 9 runs (17 atoms, 6×6×6 k-mesh): from 7 s (bands at 23 k-points) to 46 s (bands at 741 k-points) on 16 vCPUs, summing to 2.9 min.", "BoltzTraP2, band interpolation and Boltzmann transport, 5 runs (17 atoms, 7 bands): from 3 s (23 irreducible k-points) to 9 s (741 irreducible k-points) on 4 vCPUs (AMD EPYC), summing to 25 s.", "Together these used 47 vCPU-minutes."]}}